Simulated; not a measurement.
{"material": "A monolayer of AgLaP₂S₆, of CuInP₂S₆'s type, with 180° walls", "method": "Plane-wave PAW DFT in VASP, with static nuclei and no spin or spin–orbit coupling, for a free-standing layer. The layer's type of structure is assumed, and it may never have been made in that form. Stripes of the two polarities, with two uncharged walls along the first lattice vector, are relaxed in r²SCAN+rVV10, PBEsol and LDA, each on its own uniform layer's lattice, at 400 eV and 5×2 k-points in the wider cell. The starts aren't shaken, so a wall may be at a minimum or at the top of its barrier to motion, and no reconstruction was searched for. The FFT grids are set by hand, so that compared runs share them, and VASP warns wherever one is under its accurate size.", "definitions": "The cell is hexagonal, with 10 atoms. The polar shift is the height of the mobile ion (Cu or Ag) over the middle of the chalcogens' two planes. A wall's energy is half the stripes' over the uniform layer's in the same cell, per length, and is negative if stripes are preferred. The stripes' stray fields and the layer's bending add to it, so it goes on changing with their width. It's a lone wall's only where the stripes reach nearly the whole uniform shift. Its width is twice the uniform shift over the steepest gradient between rows, and so can't be much under their spacing.", "known_errors": ["These walls weren't checked against measurements. Their energy follows the depth of the polar well, which differs widely between the methods."], "doubts": ["Some of these results are doubtful; see the notes after them."], "walls that start between two rows of mobile ions, in a period of 2 cells": {"they_relax_to_another_form": {"change": "The layer buckles, and mobile ions leave their usual sites or the other metal gains a seventh neighbour.", "its_energy_over_the_uniform_layer's_meV_per_cell": {"r²SCAN+rVV10": -93.7, "PBEsol": 26.9, "LDA": 18.0}}}, "walls that start between two rows of mobile ions, in a period of 4 cells": {"they_relax_to_another_form": {"change": "The layer buckles, and mobile ions leave their usual sites or the other metal gains a seventh neighbour.", "its_energy_over_the_uniform_layer's_meV_per_cell": {"r²SCAN+rVV10": -84.8, "PBEsol": -113.1, "LDA": -110.5}}}, "notes_on_the_results": {"doubts": ["In r²SCAN+rVV10, PBEsol and LDA the wider stripes relax to another form, so no wall is given for those."]}, "run_times": ["r²SCAN+rVV10 relaxation in VASP, 3 runs (10 atoms): 642 to 1,877 s each on 16 vCPUs (AMD EPYC).", "r²SCAN+rVV10 relaxation in VASP, 15 runs (10 to 40 atoms): 201 to 7,453 s each on 32 vCPUs (AMD EPYC, Intel Xeon).", "PBEsol relaxation in VASP (10 atoms): 1,454 s on 8 vCPUs (Intel Xeon).", "PBEsol relaxation in VASP, 4 runs (10 to 20 atoms): 177 to 1,842 s each on 16 vCPUs (AMD EPYC).", "PBEsol relaxation in VASP, 5 runs (40 atoms): 726 to 2,489 s each on 32 vCPUs (AMD EPYC).", "LDA relaxation in VASP (10 atoms): 1,123 s on 8 vCPUs (AMD EPYC).", "LDA relaxation in VASP, 4 runs (10 to 20 atoms): 147 to 1,869 s each on 16 vCPUs (AMD EPYC).", "LDA relaxation in VASP, 5 runs (40 atoms): 334 to 2,430 s each on 32 vCPUs (AMD EPYC)."]}